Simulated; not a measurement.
{"formula": "Zr3Mn2Pt", "space_group": "P4/mmm", "property": "altermagnetism and spin splitting", "method": {"name": "r²SCAN", "program": "dft", "known_error": "Its classing of a given order agreed with a second analysis for all 137 antiferromagnets in our tests, so it is as sure as the calculated order and structure."}, "notes": ["The values leave out spin–orbit coupling.", "The remaining notes are on the crystal's structure and ground state.", "r²SCAN can give a metal moments that are too large, or that the real one lacks, and can choose the wrong order.", "r²SCAN's large moments on Mn made several metals' volumes over 5% too large in our tests."], "structure": {"cell": {"a": 3.304, "c": 10.248}, "sites": [["Zr", "1a", 0, 0, 0], ["Zr", "2g", 0, 0, 0.3352], ["Mn", "2h", 0.5, 0.5, 0.1722], ["Pt", "1d", 0.5, 0.5, 0.5]], "relaxed_in": "r²SCAN", "starting_structure": "a guess, made by putting other elements into a known structure and scaling its cell"}, "values": {"is_altermagnet": false, "largest_spin_moment_within_a_sphere_μB": 3.5}, "ground_state": {"method": "r²SCAN", "program": "dft", "energy_above_hull_meV_per_atom": 133, "magnetic_order": "antiferromagnetic"}, "notes_on_the_results": {"notes": ["In the calculated order, spins are parallel out to 6.61 Å, and opposed in all of the Mn–Mn pairs at 6.72 Å and in none at 7.39 Å. The real crystal's pattern can be another.", "It isn't an altermagnet, since a translation takes one spin's atoms to the other's, which makes the two spins' bands the same at every k-point. None of the orders that were searched is one."]}}